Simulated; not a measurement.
{"series": "Paramagnetic pairs with Fe on a site of Ga in wurtzite GaN, at the charge +2", "what_changes": "its partner (a small v is a vacancy)", "about": "These values are gathered from the members' own records, and the series may have further members that aren't given here. A pair of members is compared in the methods that have both. The methods disagree on it if two put it in opposite orders, each by more than any stated margin, and it's otherwise too close to tell if one is within that margin. Signs are counted likewise. A percentage is null where the mean size is within the margin. Agreement between methods doesn't show that they're right.", "quantities": [{"quantity": "the principal hyperfine coupling of ⁶⁹Ga, for the shell and along the axis where it's largest in HSE06, in MHz", "methods_and_checks": ["These are calculated by DFT in VASP, in HSE06, a dielectric-dependent PBE0, r²SCAN and PBEsol, all at HSE06's static structure, with no spin–orbit coupling. Even in the hybrids, a small isotropic part can be off by tens of per cent or more for that reason, as each record's tests on radicals show. Each cell has one k-point. For the same spin density a coupling goes as 1/S. Against measured couplings, HSE06's median error in size was 7% for nuclei other than transition-metal guests' own, which passed our check, and 39% for those, which missed it: d³ and d⁵ ions were too small, and the d⁷ and d⁸ ions of Co, Ni and Cu too large."], "members": [{"member": "As_N, S = 5/2", "note": "another state is lower. In PBEsol this coupling differs between the one k-point and a mesh by 10% of the larger.", "HSE06": -20.4, "DD-PBE0": -18.8, "r²SCAN": -16.0, "PBEsol": -8.87}, {"member": "Be_i, S = 5/2", "HSE06": 9.04, "DD-PBE0": 9.92, "r²SCAN": 10.5, "PBEsol": 13.7}, {"member": "F_N, S = 5/2", "HSE06": 10.1, "DD-PBE0": 11.0, "r²SCAN": 11.6, "PBEsol": 14.5}, {"member": "N_i, S = 2", "note": "has opposed spins", "HSE06": 10.9, "DD-PBE0": 11.8, "r²SCAN": 11.8, "PBEsol": 15.2}, {"member": "v_N, S = 2", "HSE06": 17.4, "DD-PBE0": 18.6, "r²SCAN": 19.2, "PBEsol": 22.8}], "agreement": {"margin": 1.0, "all methods": {"on_each_member's_sign": {"agree": 5, "disagree": 0}, "on_each_pair's_order": {"agree": 8, "disagree": 0, "too_close_to_tell": 2}}, "DD-PBE0 against HSE06": {"on_each_member's_sign": {"agree": 5, "disagree": 0}, "on_each_pair's_order": {"agree": 9, "disagree": 0, "too_close_to_tell": 1}, "mean_difference": 1.1, "mean_absolute_difference_as_percent_of_the_mean_size": 8.1, "mean_absolute_difference_in_changes_between_members_as_percent_of_their_mean_size": 2.2}, "r²SCAN against HSE06": {"on_each_member's_sign": {"agree": 5, "disagree": 0}, "on_each_pair's_order": {"agree": 9, "disagree": 0, "too_close_to_tell": 1}, "mean_difference": 2.01, "mean_absolute_difference_as_percent_of_the_mean_size": 14.8, "mean_absolute_difference_in_changes_between_members_as_percent_of_their_mean_size": 9.5}, "PBEsol against HSE06": {"on_each_member's_sign": {"agree": 5, "disagree": 0}, "on_each_pair's_order": {"agree": 8, "disagree": 0, "too_close_to_tell": 2}, "mean_difference": 6.06, "mean_absolute_difference_as_percent_of_the_mean_size": 44.6, "mean_absolute_difference_in_changes_between_members_as_percent_of_their_mean_size": 20.0}}}, {"quantity": "the principal hyperfine coupling of ¹⁴N, for the shell and along the axis where it's largest in HSE06, in MHz", "methods_and_checks": ["These are calculated by DFT in VASP, in HSE06, a dielectric-dependent PBE0, r²SCAN and PBEsol, all at HSE06's static structure, with no spin–orbit coupling. Even in the hybrids, a small isotropic part can be off by tens of per cent or more for that reason, as each record's tests on radicals show. Each cell has one k-point. For the same spin density a coupling goes as 1/S. Against measured couplings, HSE06's median error in size was 7% for nuclei other than transition-metal guests' own, which passed our check, and 39% for those, which missed it: d³ and d⁵ ions were too small, and the d⁷ and d⁸ ions of Co, Ni and Cu too large."], "members": [{"member": "As_N, S = 5/2", "note": "another state is lower", "HSE06": 4.48, "DD-PBE0": 4.45, "r²SCAN": 5.92, "PBEsol": 3.97}, {"member": "Be_i, S = 5/2", "HSE06": 7.26, "DD-PBE0": 7.14, "r²SCAN": 8.65, "PBEsol": 6.41}, {"member": "F_N, S = 5/2", "HSE06": 6.48, "DD-PBE0": 6.32, "r²SCAN": 7.85, "PBEsol": 5.55}, {"member": "N_i, S = 2", "note": "has opposed spins", "HSE06": 7.44, "DD-PBE0": 7.19, "r²SCAN": 9.12, "PBEsol": 6.28}, {"member": "v_N, S = 2", "HSE06": 4.81, "DD-PBE0": 4.85, "r²SCAN": 6.76, "PBEsol": 4.65}], "agreement": {"margin": 1.0, "all methods": {"on_each_member's_sign": {"agree": 5, "disagree": 0}, "on_each_pair's_order": {"agree": 5, "disagree": 0, "too_close_to_tell": 5}}, "DD-PBE0 against HSE06": {"on_each_member's_sign": {"agree": 5, "disagree": 0}, "on_each_pair's_order": {"agree": 6, "disagree": 0, "too_close_to_tell": 4}, "mean_difference": -0.104, "mean_absolute_difference_as_percent_of_the_mean_size": 2.0, "mean_absolute_difference_in_changes_between_members_as_percent_of_their_mean_size": 8.5}, "r²SCAN against HSE06": {"on_each_member's_sign": {"agree": 5, "disagree": 0}, "on_each_pair's_order": {"agree": 6, "disagree": 0, "too_close_to_tell": 4}, "mean_difference": 1.57, "mean_absolute_difference_as_percent_of_the_mean_size": 25.7, "mean_absolute_difference_in_changes_between_members_as_percent_of_their_mean_size": 17.3}, "PBEsol against HSE06": {"on_each_member's_sign": {"agree": 5, "disagree": 0}, "on_each_pair's_order": {"agree": 5, "disagree": 0, "too_close_to_tell": 5}, "mean_difference": -0.722, "mean_absolute_difference_as_percent_of_the_mean_size": 11.8, "mean_absolute_difference_in_changes_between_members_as_percent_of_their_mean_size": 28.9}}}]}